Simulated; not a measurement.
{"material": "P4₃2₁2 Y₂Ge₂O₇(100) on P6₃/mmc SrIn₂P₂(0001)", "family": "junctions of semiconductors and insulators", "design": {"substrate": "SrIn2P2", "film": "Y2Ge2O7", "fit": 1}, "method": "One abrupt interface between two stoichiometric slabs in vacuum, at 0 K, with the film strained to the substrate. Indices are on the axes of each space group's standard setting. Each crystal was relaxed beforehand in r²SCAN+rVV10 in VASP. The learned potential PET-MAD ranked its faces and endings, and with D3 chose the arrangement, and but for magnetic metals and some other magnets set the film's thinning and inner displacements and each slab's far face, which DFT holds as they are. r²SCAN+rVV10 in our DFT code (PAW, 480 eV, dipole correction) relaxed up to 6 Å on each side of the interface, and the same atoms of each slab alone, for up to three pairs of endings. The values are those of the pair with the highest work of separation less the cost of its two cuts, which is the potential's less what the bare slabs gain in DFT. That pair's bare film is then compared, by its shape, with a table, made once beforehand, of the substrates that this library's calculations relaxed for the same cut of its face. Here the most like of them lies clearly above the lowest in a cell that tiles this one, of those with no more paired anions. So the film is also started from that lowest slab, strained to fit, and relaxed and run in the same way as the search's. It ends 0.25 J/m² lower, so the work of separation, the film's bare levels and the dipole are that film's. The field that carries the film's band edges to the interface in the joined cell is still fitted with the search's own film. Band edges are those of the unstrained bulk crystals in HSE06, plus any spin–orbit shift, lined up by the atoms' potentials in each slab's middle, and followed to the interface along any field there. The spin–orbit shifts of SrIn₂P₂ and Y₂Ge₂O₇ are from r²SCAN in VASP. For SrIn₂P₂, VASP's first run ended with a residual of over 0.02 in its density, so the shifts are a second's, which left the kinetic energy's density unmixed.", "check_against_measurements": {"summary": "The valence offsets were compared with published measurements on 103 pairs, whatever face was measured, and the conduction offsets on 40, many of them derived from measured gaps. They were 0.91 and 0.93 eV off (root mean square). Half of the valence offsets were within 0.38 eV, but 19 missed by over 1 eV, and the worst by 3.9 eV. Sorted afterwards, those with a face that is said to be made neutral by a partly filled plane, or with a warning of a field, did no better than predicting no change, and those with a gap of over 6 eV were about 1.2 eV off. The work and the dipole are unchecked. About a fifth of the library was added after this comparison: most of its magnets, ordered alloys and semimetals, every crystal of over 24 atoms, and those with Pr, Nd or a noble gas.", "properties": {"valence offset": {"bar": "missed, with a mean error in a change of 0.92 eV, against a bar of 0.35 and 1.76 for predicting no change", "least_change_taken_as_resolved": "0.95 eV"}, "conduction offset": {"bar": "missed, with a mean error in a change of 0.70 eV, against a bar of 0.35 and 1.42 for predicting no change", "least_change_taken_as_resolved": "0.95 eV"}}}, "warnings": ["Only those faces of Y₂Ge₂O₇ that have small cells were tried, so it may have one of lower energy.", "Nothing tests how far the two crystals would react in time, or whether this interface could be grown. Other faces, endings or oxygen contents can give very different values."], "caution": "Some of these results are doubtful; see the notes after them.", "substrate": {"formula": "SrIn2P2", "space_group": "P6_3/mmc", "lattice_lengths_A": [4.108, 4.108, 17.88], "face": "(0001)", "cells_in_the_ending": 1, "outer_planes_before_relaxing": "In, P at 1.1 Å", "on_the_relaxed_bare_face": "each element's outermost atom lies at a depth of 0.0 Å for In, 1.7 Å for P and 3.7 Å for Sr", "hse06_gap_eV": 1.0, "r2scan_rvv10_gap_without_spin_orbit_coupling_eV": 0.78, "spin_orbit_coupling_included": true, "bare_ionisation_energy_eV": 4.54, "bare_electron_affinity_eV": 3.54}, "film": {"formula": "Y2Ge2O7", "space_group": "P4_32_12", "lattice_lengths_A": [6.799, 6.799, 12.379], "face": "(100)", "cells_in_the_ending": 1, "outer_planes_before_relaxing": "O₂, O at 1.0 Å, Y₂GeO at 1.3 Å, GeO₂ at 1.8 Å (the cut goes through a plane of Y₂GeO₄, and leaves it partly filled, with O₂)", "on_the_relaxed_bare_face": "each element's outermost atom lies at a depth of 0.0 Å for O, 0.6 Å for Y and 1.0 Å for Ge", "note": "The lattice lengths are the unstrained crystal's, and the bare levels the strained film's.", "hse06_gap_eV": 5.83, "r2scan_rvv10_gap_without_spin_orbit_coupling_eV": 4.65, "spin_orbit_coupling_included": true, "bare_ionisation_energy_eV": 7.95, "bare_electron_affinity_eV": 2.12}, "fit": "1 cell of Y₂Ge₂O₇(100) on 6 of SrIn₂P₂(0001), with [010] along [1-100], in 87.7 Å² and 222 atoms; the film is strained by +4.6% and −0.4% in the plane and −1.2% along its normal", "values": {"valence_offset_eV": -4.24, "conduction_offset_eV": 0.59, "work_of_separation_J_per_m2": 0.99, "shortest_distance_across_A": 2.04, "interface_dipole_eV": -0.83, "alignment": "straddling (type I), with the lower conduction edge in SrIn₂P₂ and the higher valence edge in SrIn₂P₂"}, "standard_errors": {}, "definitions": {"valence_offset_eV": "The film's valence edge less the substrate's.", "conduction_offset_eV": "The film's conduction edge less the substrate's.", "work_of_separation_J_per_m2": "The energy to part the interface into two relaxed slabs, with the film still strained.", "shortest_distance_across_A": "The shortest distance between an atom of the substrate and one of the film.", "interface_dipole_eV": "How far joining raises the film's levels against the substrate's, from where a common vacuum level puts them."}, "search": ["the learned potential PET-MAD, with D3's dispersion, relaxed 32 placings, and has a work of separation of 1.21 J/m² for this one, against its own bare slabs", "SrIn₂P₂ ends, before relaxing and in one cell of its face, in In, P at 1.1 Å", "Y₂Ge₂O₇ ends, before relaxing and in one cell of its face, in O₂, O at 1.0 Å, Y₂GeO at 1.3 Å, GeO₂ at 1.8 Å (the cut goes through a plane of Y₂GeO₄, and leaves it partly filled, with O₂)", "Y₂Ge₂O₇ is chiral, and the search may have laid it in either hand"], "other_endings": [], "bonding": "shortest distance across 2.04 Å (O–In, the film's atom first); contacts within 1.17 times their covalent radii and 0.7 Å of both atoms' shortest: O–In 2.3 per nm² at 2.04–2.07 Å, Y–In 3.4 per nm² at 3.33–3.41 Å", "structure": {"cell_A": [[0.0, 7.115, 0.0], [-12.323, 0.0, 0.0], [0.0, 0.0, 60.48]], "symbols": "In P Sr P In In P Sr P In In P Sr P In In P Sr P In In P Sr P In In P Sr P In In P Sr P In In P Sr P In In P Sr P In In P Sr P In In P Sr P In In P Sr P In In P Sr P In In P Sr P In In P Sr P In In P Sr P In In P Sr P In In P Sr P In O O O Ge Y O Y Ge O O O O O O Ge Y O Y Ge O O O O O O Ge Y O Y Ge O O O O O O Ge Y O Y Ge O O O O O O Ge Y O Y Ge O O O O O O Ge Y O Y Ge O O O O O O Ge Y O Y Ge O O O O O O Ge Y O Y Ge O O O O O O Ge Y O Y Ge O O O O O O Ge Y O Y Ge O O O O O O Ge Y O Y Ge O O O O O O Ge Y O Y Ge O O O", "substrate_atoms": 90, "positions_from_the_learned_potential_A": [[-6.16, 1.19, 6.72], [-8.22, 2.37, 7.93], [-8.21, 0.0, 9.86], [-6.16, 1.19, 11.84], [-8.22, 2.37, 12.98], [-8.22, 2.37, 15.76], [-6.16, 1.19, 16.89], [-8.22, 0.0, 18.84], [-8.22, 2.37, 20.78], [-6.16, 1.19, 21.92], [-6.16, 1.19, 24.7], [-8.22, 2.37, 25.83], [-8.26, 0.03, 27.82], [-6.2, 1.23, 29.74], [-8.14, 2.35, 31.46], [-8.22, 4.74, 6.72], [-10.27, 5.93, 7.93], [-10.27, 3.56, 9.86], [-8.22, 4.74, 11.84], [-10.27, 5.93, 12.98], [-10.27, 5.93, 15.76], [-8.22, 4.74, 16.89], [-10.27, 3.56, 18.84], [-10.27, 5.93, 20.78], [-8.22, 4.74, 21.92], [-8.22, 4.74, 24.7], [-10.27, 5.93, 25.83], [-10.27, 3.51, 27.85], [-8.19, 4.64, 29.76], [-10.27, 5.92, 30.67], [-2.05, 1.19, 6.72], [-4.11, 2.37, 7.93], [-4.11, 0.0, 9.86], [-2.05, 1.19, 11.84], [-4.11, 2.37, 12.98], [-4.11, 2.37, 15.76], [-2.05, 1.19, 16.89], [-4.11, 0.0, 18.84], [-4.11, 2.37, 20.78], [-2.05, 1.19, 21.92], [-2.05, 1.19, 24.7], [-4.11, 2.37, 25.83], [-4.11, 0.05, 27.77], [-2.06, 1.29, 29.64], [-4.16, 2.32, 31.1], [-4.11, 4.74, 6.72], [-6.16, 5.93, 7.93], [-6.16, 3.56, 9.86], [-4.11, 4.74, 11.84], [-6.16, 5.93, 12.98], [-6.16, 5.93, 15.76], [-4.11, 4.74, 16.89], [-6.16, 3.56, 18.84], [-6.16, 5.93, 20.78], [-4.11, 4.74, 21.92], [-4.11, 4.74, 24.7], [-6.16, 5.93, 25.83], [-6.17, 3.51, 27.77], [-4.14, 4.7, 29.74], [-6.19, 5.97, 30.45], [-10.27, 1.19, 6.72], [0.0, 2.37, 7.93], [-12.32, 0.0, 9.86], [-10.27, 1.19, 11.84], [0.0, 2.37, 12.98], [0.0, 2.37, 15.76], [-10.27, 1.19, 16.89], [0.0, 0.0, 18.84], [0.0, 2.37, 20.78], [-10.27, 1.19, 21.92], [-10.27, 1.19, 24.7], [0.0, 2.37, 25.83], [-12.29, 0.03, 27.84], [-10.22, 1.23, 29.84], [-12.27, 2.19, 31.31], [-0.0, 4.74, 6.72], [-2.05, 5.93, 7.93], [-2.05, 3.56, 9.86], [0.0, 4.74, 11.84], [-2.05, 5.93, 12.98], [-2.05, 5.93, 15.76], [0.0, 4.74, 16.89], [-2.05, 3.56, 18.84], [-2.05, 5.93, 20.78], [0.0, 4.74, 21.92], [0.0, 4.74, 24.7], [-2.05, 5.93, 25.83], [-2.04, 3.55, 27.78], [-12.32, 4.61, 29.8], [-2.04, 6.0, 30.43], [-8.01, 3.18, 53.76], [-12.27, 1.78, 53.47], [-9.66, 0.92, 52.52], [-8.17, 1.83, 52.66], [-7.64, 4.86, 52.44], [-7.18, 0.32, 52.75], [-5.29, 0.34, 51.74], [-11.3, 1.54, 52.15], [-5.08, 2.39, 51.84], [-5.59, 5.13, 51.74], [-2.1, 1.83, 51.51], [-7.9, 2.94, 51.25], [-11.75, 0.19, 50.91], [-11.0, 2.81, 50.9], [-4.97, 3.74, 50.8], [-11.07, 5.02, 50.48], [-0.92, 4.71, 50.65], [-1.63, 7.09, 50.43], [-1.82, 3.18, 50.48], [-8.69, 5.56, 50.52], [-3.84, 7.02, 50.14], [-3.38, 3.95, 50.06], [-6.37, 0.19, 49.61], [-5.92, 3.62, 49.31], [-1.11, 2.15, 49.14], [-8.08, 6.7, 49.24], [-8.12, 3.35, 49.11], [-8.89, 1.12, 49.07], [-11.15, 1.48, 48.95], [-4.79, 0.02, 48.7], [-11.02, 6.29, 48.61], [-10.43, 3.72, 48.52], [-1.79, 6.65, 48.28], [-7.99, 5.52, 47.96], [-4.24, 1.35, 47.63], [-4.89, 5.88, 47.54], [-10.98, 5.02, 47.43], [-4.99, 3.59, 47.27], [-2.78, 3.87, 47.12], [-1.96, 1.64, 47.1], [-1.9, 5.39, 47.05], [-7.31, 2.98, 47.01], [-12.06, 1.47, 46.83], [-0.27, 4.76, 46.73], [-9.53, 1.22, 46.09], [-10.06, 5.1, 45.95], [-2.49, 6.52, 45.8], [-7.9, 1.85, 45.76], [-7.81, 5.2, 45.71], [-7.04, 0.32, 45.7], [-4.81, 0.04, 45.53], [-11.13, 1.45, 45.36], [-4.96, 2.32, 45.27], [-5.52, 4.91, 45.16], [-1.84, 1.99, 44.93], [-7.93, 3.08, 44.51], [-11.71, 0.15, 44.27], [-11.05, 2.73, 44.18], [-4.97, 3.59, 44.07], [-10.96, 5.02, 43.9], [-0.85, 4.74, 43.75], [-1.67, 6.98, 43.74], [-1.74, 3.22, 43.69], [-8.65, 5.63, 43.65], [-3.89, 0.02, 43.48], [-3.36, 3.86, 43.37], [-6.43, 0.28, 42.73], [-5.9, 3.51, 42.6], [-1.14, 2.09, 42.44], [-8.06, 6.76, 42.4], [-8.14, 3.41, 42.35], [-8.92, 1.18, 42.34], [-11.15, 1.45, 42.17], [-4.83, 0.05, 42.01], [-10.98, 6.29, 41.9], [-10.44, 3.7, 41.79], [-1.79, 6.63, 41.57], [-8.02, 5.54, 41.15], [-4.24, 1.35, 40.91], [-4.89, 5.88, 40.82], [-10.98, 5.02, 40.71], [-4.99, 3.59, 40.55], [-2.78, 3.87, 40.4], [-1.96, 1.64, 40.38], [-1.9, 5.39, 40.34], [-7.31, 2.98, 40.29], [-12.06, 1.47, 40.11], [-0.27, 4.76, 40.01], [-9.53, 1.22, 39.37], [-10.06, 5.1, 39.23], [-2.49, 6.52, 39.08], [-7.9, 1.85, 39.04], [-7.81, 5.2, 38.99], [-7.04, 0.32, 38.98], [-4.81, 0.04, 38.81], [-11.13, 1.45, 38.64], [-4.91, 2.3, 38.54], [-5.51, 4.89, 38.41], [-1.79, 1.97, 38.12], [-7.99, 3.08, 37.79], [-11.67, 0.16, 37.54], [-11.05, 2.72, 37.44], [-4.98, 3.56, 37.36], [-10.95, 5.04, 37.18], [-0.88, 4.69, 36.97], [-1.66, 6.95, 37.05], [-1.73, 3.16, 36.84], [-8.68, 5.66, 36.93], [-3.86, 7.03, 36.79], [-3.41, 3.72, 36.47], [-6.4, 0.28, 35.99], [-5.94, 3.44, 35.9], [-1.06, 2.02, 35.59], [-8.0, 6.7, 35.6], [-8.13, 3.46, 35.63], [-8.87, 1.15, 35.45], [-11.07, 1.48, 35.56], [-4.79, 0.03, 35.29], [-11.0, 6.37, 35.2], [-10.34, 3.74, 35.05], [-1.69, 6.59, 34.88], [-7.82, 5.37, 34.5], [-4.14, 1.47, 34.49], [-4.66, 5.81, 34.22], [-10.78, 5.14, 33.98], [-4.61, 3.7, 34.17], [-2.48, 3.78, 33.76], [-2.12, 1.37, 33.66], [-1.63, 5.3, 33.69], [-0.04, 4.68, 33.36], [-9.84, 5.62, 32.63], [-2.11, 6.47, 32.44]], "relaxed_positions_A": [[-6.16, 1.19, 6.72], [-8.22, 2.37, 7.93], [-8.21, 0.0, 9.86], [-6.16, 1.19, 11.84], [-8.22, 2.37, 12.98], [-8.22, 2.37, 15.76], [-6.16, 1.19, 16.89], [-8.22, 0.0, 18.84], [-8.22, 2.37, 20.78], [-6.16, 1.19, 21.92], [-6.16, 1.19, 24.7], [-8.22, 2.37, 25.83], [-8.25, 0.03, 27.78], [-6.2, 1.24, 29.76], [-8.14, 2.38, 31.47], [-8.22, 4.74, 6.72], [-10.27, 5.93, 7.93], [-10.27, 3.56, 9.86], [-8.22, 4.74, 11.84], [-10.27, 5.93, 12.98], [-10.27, 5.93, 15.76], [-8.22, 4.74, 16.89], [-10.27, 3.56, 18.84], [-10.27, 5.93, 20.78], [-8.22, 4.74, 21.92], [-8.22, 4.74, 24.7], [-10.27, 5.93, 25.83], [-10.27, 3.51, 27.83], [-8.19, 4.64, 29.75], [-10.26, 5.93, 30.64], [-2.05, 1.19, 6.72], [-4.11, 2.37, 7.93], [-4.11, 0.0, 9.86], [-2.05, 1.19, 11.84], [-4.11, 2.37, 12.98], [-4.11, 2.37, 15.76], [-2.05, 1.19, 16.89], [-4.11, 0.0, 18.84], [-4.11, 2.37, 20.78], [-2.05, 1.19, 21.92], [-2.05, 1.19, 24.7], [-4.11, 2.37, 25.83], [-4.1, 0.05, 27.74], [-2.04, 1.28, 29.63], [-4.13, 2.28, 31.04], [-4.11, 4.74, 6.72], [-6.16, 5.93, 7.93], [-6.16, 3.56, 9.86], [-4.11, 4.74, 11.84], [-6.16, 5.93, 12.98], [-6.16, 5.93, 15.76], [-4.11, 4.74, 16.89], [-6.16, 3.56, 18.84], [-6.16, 5.93, 20.78], [-4.11, 4.74, 21.92], [-4.11, 4.74, 24.7], [-6.16, 5.93, 25.83], [-6.17, 3.52, 27.75], [-4.14, 4.69, 29.74], [-6.19, 5.97, 30.43], [-10.27, 1.19, 6.72], [0.0, 2.37, 7.93], [-12.32, 0.0, 9.86], [-10.27, 1.19, 11.84], [0.0, 2.37, 12.98], [0.0, 2.37, 15.76], [-10.27, 1.19, 16.89], [0.0, 0.0, 18.84], [0.0, 2.37, 20.78], [-10.27, 1.19, 21.92], [-10.27, 1.19, 24.7], [0.0, 2.37, 25.83], [-12.28, 0.03, 27.81], [-10.19, 1.23, 29.86], [-12.26, 2.19, 31.27], [-0.0, 4.74, 6.72], [-2.05, 5.93, 7.93], [-2.05, 3.56, 9.86], [0.0, 4.74, 11.84], [-2.05, 5.93, 12.98], [-2.05, 5.93, 15.76], [0.0, 4.74, 16.89], [-2.05, 3.56, 18.84], [-2.05, 5.93, 20.78], [0.0, 4.74, 21.92], [0.0, 4.74, 24.7], [-2.05, 5.93, 25.83], [-2.04, 3.55, 27.75], [-12.31, 4.6, 29.8], [-2.04, 5.99, 30.4], [-8.02, 3.18, 53.72], [-12.28, 1.78, 53.42], [-9.68, 0.92, 52.48], [-8.18, 1.82, 52.62], [-7.66, 4.86, 52.4], [-7.19, 0.32, 52.71], [-5.31, 0.34, 51.7], [-11.31, 1.53, 52.11], [-5.09, 2.39, 51.8], [-5.6, 5.13, 51.7], [-2.11, 1.83, 51.47], [-7.91, 2.93, 51.2], [-11.77, 0.19, 50.87], [-11.02, 2.81, 50.86], [-4.98, 3.73, 50.76], [-11.08, 5.02, 50.44], [-0.93, 4.71, 50.61], [-1.64, 7.09, 50.39], [-1.83, 3.17, 50.44], [-8.7, 5.55, 50.48], [-3.85, 7.02, 50.1], [-3.39, 3.95, 50.02], [-6.39, 0.19, 49.57], [-5.93, 3.61, 49.27], [-1.12, 2.15, 49.1], [-8.09, 6.7, 49.19], [-8.13, 3.35, 49.07], [-8.9, 1.12, 49.03], [-11.16, 1.48, 48.9], [-4.8, 0.02, 48.66], [-11.03, 6.29, 48.57], [-10.44, 3.71, 48.47], [-1.8, 6.65, 48.24], [-8.0, 5.52, 47.92], [-4.26, 1.34, 47.59], [-4.9, 5.88, 47.5], [-11.0, 5.02, 47.38], [-5.0, 3.59, 47.22], [-2.79, 3.87, 47.07], [-1.97, 1.64, 47.06], [-1.91, 5.39, 47.01], [-7.32, 2.98, 46.97], [-12.08, 1.47, 46.79], [-0.28, 4.75, 46.68], [-9.54, 1.22, 46.05], [-10.07, 5.09, 45.91], [-2.5, 6.52, 45.76], [-7.91, 1.84, 45.72], [-7.83, 5.19, 45.66], [-7.05, 0.32, 45.66], [-4.82, 0.04, 45.49], [-11.14, 1.45, 45.32], [-4.98, 2.32, 45.22], [-5.53, 4.91, 45.11], [-1.85, 1.99, 44.89], [-7.94, 3.07, 44.47], [-11.72, 0.15, 44.23], [-11.06, 2.73, 44.13], [-4.98, 3.59, 44.03], [-10.98, 5.02, 43.86], [-0.87, 4.74, 43.71], [-1.69, 6.97, 43.7], [-1.75, 3.22, 43.65], [-8.66, 5.62, 43.61], [-3.9, 0.02, 43.43], [-3.38, 3.86, 43.33], [-6.44, 0.27, 42.69], [-5.91, 3.51, 42.55], [-1.15, 2.09, 42.39], [-8.07, 6.76, 42.35], [-8.15, 3.41, 42.31], [-8.93, 1.17, 42.3], [-11.16, 1.45, 42.12], [-4.84, 0.04, 41.96], [-10.99, 6.29, 41.86], [-10.45, 3.69, 41.75], [-1.8, 6.62, 41.53], [-8.03, 5.53, 41.11], [-4.26, 1.34, 40.87], [-4.9, 5.88, 40.78], [-11.0, 5.02, 40.67], [-5.0, 3.59, 40.5], [-2.79, 3.87, 40.36], [-1.97, 1.64, 40.34], [-1.91, 5.39, 40.29], [-7.32, 2.98, 40.25], [-12.08, 1.47, 40.07], [-0.28, 4.75, 39.96], [-9.54, 1.22, 39.33], [-10.07, 5.09, 39.19], [-2.5, 6.52, 39.04], [-7.91, 1.84, 39.0], [-7.83, 5.19, 38.94], [-7.05, 0.32, 38.94], [-4.82, 0.04, 38.77], [-11.14, 1.45, 38.6], [-4.93, 2.3, 38.52], [-5.52, 4.88, 38.39], [-1.81, 1.97, 38.12], [-8.01, 3.08, 37.76], [-11.68, 0.14, 37.52], [-11.08, 2.72, 37.4], [-4.98, 3.55, 37.32], [-10.96, 5.03, 37.12], [-0.89, 4.68, 36.95], [-1.66, 6.95, 37.0], [-1.74, 3.15, 36.82], [-8.69, 5.68, 36.93], [-3.87, 7.02, 36.78], [-3.42, 3.72, 36.47], [-6.41, 0.27, 35.99], [-5.95, 3.45, 35.87], [-1.1, 2.0, 35.59], [-8.01, 6.7, 35.59], [-8.14, 3.44, 35.58], [-8.89, 1.14, 35.44], [-11.09, 1.47, 35.49], [-4.8, 0.03, 35.28], [-11.02, 6.36, 35.18], [-10.36, 3.74, 35.04], [-1.71, 6.59, 34.86], [-7.85, 5.37, 34.5], [-4.16, 1.48, 34.49], [-4.66, 5.8, 34.22], [-10.8, 5.12, 33.95], [-4.64, 3.7, 34.11], [-2.51, 3.78, 33.75], [-2.16, 1.36, 33.61], [-1.65, 5.3, 33.66], [-0.06, 4.66, 33.36], [-9.85, 5.57, 32.61], [-2.14, 6.45, 32.42]], "largest_force_eV_per_A": 0.049}, "notes_on_the_results": {"warnings": ["Alone, the slab of SrIn₂P₂ has states deep in its gap, as a face that isn't fully reconstructed does. Its bare levels, the dipole and the work may therefore be far from a real surface's, and so may the line-up where the crystals hardly bond.", "In the slab of Y₂Ge₂O₇, the elements' potentials have shifted from the bulk's by amounts that differ by 0.32 eV, and their mean places its edges.", "Alone, the slab of Y₂Ge₂O₇ has states deep in its gap, as a face that isn't fully reconstructed does. Its bare levels, the dipole and the work may therefore be far from a real surface's, and so may the line-up where the crystals hardly bond.", "The joined cell has next to no gap in r²SCAN, so the offsets depend on how the states there are filled.", "Alone, the slab of Y₂Ge₂O₇ has rearranged, moving an atom of O by 2.7 Å. Its bare levels are that slab's, and the work is measured against it.", "The joined cell is the search's own, and wasn't started again from the lower bare film, so it may not be the lowest. A lower one would have a higher work, and could have another line-up and dipole.", "The comparison with measurements had each search's own bare slabs and joined cell, so it doesn't test a work that is found this way."]}, "run_times": ["structure search with the learned potential PET-MAD and D3 (222 atoms): 1,036 s on 16 vCPUs (AMD EPYC).", "r²SCAN+rVV10 potentials and edges of a bulk crystal in our DFT code, 2 runs (10 to 44 atoms): 7 to 14 s each on 16 vCPUs (AMD EPYC, Intel Xeon).", "HSE06 band edges of a bulk crystal in our DFT code (10 atoms): 7 s on 16 vCPUs (AMD EPYC).", "HSE06 band edges of a bulk crystal in our DFT code (44 atoms): 17 s on 60 vCPUs (AMD EPYC).", "r²SCAN+rVV10 relaxation of a slab in our DFT code, 3 runs (90 to 222 atoms): 77 to 778 s each on 16 vCPUs (AMD EPYC, Intel Xeon).", "r²SCAN+rVV10 single point of a slab in our DFT code, 3 runs (90 to 222 atoms): 79 to 489 s each on 16 vCPUs (AMD EPYC).", "r²SCAN+rVV10 relaxation of the film that starts from the table's slab in our DFT code (132 atoms): 314 s on 16 vCPUs (Intel Xeon).", "r²SCAN+rVV10 single point of the film that starts from the table's slab in our DFT code (132 atoms): 202 s on 16 vCPUs (Intel Xeon).", "HSE06 band edges of SrIn₂P₂, at listed points and over the zone, in our DFT code (10 atoms): 15 s on 16 vCPUs (AMD EPYC).", "HSE06 band edges of Y₂Ge₂O₇, at listed points and over the zone, in our DFT code (44 atoms): 32 s on 16 vCPUs (AMD EPYC)."]}